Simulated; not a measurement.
{"material": "Pmmn CuTe(001) on P-4m2 CdZnTe₂(001) [zincblende (100)]", "family": "metals on semiconductors and insulators", "design": {"substrate": "CdZnTe2", "film": "CuTe", "fit": 1}, "method": "One abrupt interface between two stoichiometric slabs in vacuum, at 0 K, with the film strained to the substrate. Indices are on the axes of each space group's standard setting. Each crystal was relaxed beforehand in r²SCAN+rVV10 in VASP. The learned potential PET-MAD ranked its faces and endings, and with D3 chose the arrangement, and but for magnetic metals and some other magnets set the film's thinning and inner displacements and each slab's far face, which DFT holds as they are. r²SCAN+rVV10 in our DFT code (PAW, 480 eV, dipole correction) relaxed up to 6 Å on each side of the interface, and the same atoms of each slab alone, for up to three pairs of endings. The values are those of the pair with the highest work of separation less the cost of its two cuts, which is the potential's less what the bare slabs gain in DFT. Band edges are those of the unstrained bulk crystals in HSE06, plus any spin–orbit shift from r²SCAN in VASP, lined up by the atoms' potentials in each slab's middle, and followed to the interface along any field there.", "check_against_measurements": {"summary": "The barriers were compared with published measurements on 249 pairs, whatever face was measured and with a pair's two barriers related by its measured gap, and were 0.45 eV off for electrons and 0.53 for holes (root mean square), with the largest misses on wide gaps. Their differences between two substrates under one metal beat predicting none, though for electrons only narrowly without the gaps of over 5 eV, but those between two metals on one substrate didn't: they were 0.44 eV off against 0.38, though 70% of those measured at 0.2 eV or more had the right sign. The works were compared with those of 62 pairs, mostly from liquid drops on ceramics or glass and then raised by 28% (the median by which the solid metals' calculated surface energies exceed their liquids' measured surface tensions), and were 0.76 J/m² too high on average, most of all on nitrides, SiC and diamond, and their differences were worse than predicting none (1.04 against 0.54 J/m²). The dipole is unchecked. Where two metals' barriers were calculated to differ by 0.65 eV or more, the measured difference was typically a third of that, so a ranking of metals is the calculation's, and may not hold in real contacts. The 25 electron barriers that were calculated at 0.6 eV or less, with 1.5 eV or more for holes, were 0.5 eV too low on average. About a fifth of the library was added after this comparison: most of its magnets, ordered alloys and semimetals, every crystal of over 24 atoms, and those with Pr, Nd or a noble gas. Eleven electron barriers with those metals, seven of them Cr's, were then 0.77 eV off, or 0.43 without Cr on BN, which was 2.2 eV too low. Three more were stopped unfinished.", "properties": {"electron barrier": {"bar": "missed, with an error in a change of substrate of 0.63 eV, against a bar of 0.40 and 1.31 for predicting no change", "least_change_taken_as_resolved": "0.65 eV"}, "hole barrier": {"bar": "missed, with an error in a change of substrate of 0.80 eV, against a bar of 0.40 and 1.71 for predicting no change", "least_change_taken_as_resolved": "0.8 eV"}}, "failed": {"a barrier's change between two metals on one substrate": "an error of 0.44 eV, against a bar of 0.40 and 0.38 for predicting no change", "work of separation": "an error in a change of 1.04 J/m², against a bar of 0.45 and 0.54 for predicting no change"}}, "warnings": ["Under this face, CdZnTe₂'s ordered cell has planes with unlike shares of Cd and Zn, where a random alloy's are alike. So its bare levels and the values belong to this ordering and ending, and needn't be the alloy's.", "CdZnTe₂ is a small ordered cell, which stands for a crystal whose mixed atoms are usually disordered. Its gap and band edges may differ from a random one's by a few tenths of an eV.", "Nothing tests how far the two crystals would react in time, or whether this interface could be grown. Other faces, endings or oxygen contents can give very different values."], "caution": "Some of these results are doubtful; see the notes after them.", "substrate": {"formula": "CdZnTe2", "space_group": "P-4m2", "lattice_lengths_A": [4.431, 4.431, 6.381], "face": "(001)", "cells_in_the_ending": 2, "outer_planes_before_relaxing": "Zn, Te₂ at 1.5 Å", "on_the_relaxed_bare_face": "each element's outermost atom lies at a depth of 0.0 Å for Te, 0.0 Å for Zn and 1.8 Å for Cd", "hse06_gap_eV": 1.53, "r2scan_rvv10_gap_without_spin_orbit_coupling_eV": 1.36, "spin_orbit_coupling_included": true, "bare_ionisation_energy_eV": 5.2, "bare_electron_affinity_eV": 3.67}, "film": {"formula": "CuTe", "space_group": "Pmmn", "lattice_lengths_A": [3.195, 3.984, 7.101], "face": "(001)", "cells_in_the_ending": 1, "outer_planes_before_relaxing": "Te, Cu at 1.7 Å, Cu at 2.2 Å", "on_the_relaxed_bare_face": "each element's outermost atom lies at a depth of 0.0 Å for Te and 1.6 Å for Cu", "note": "The lattice lengths are the unstrained crystal's, and the bare levels the strained film's.", "bare_work_function_eV": 4.73}, "fit": "6 cells of CuTe(001) on 4 of CdZnTe₂(001), with [100] along [110], in 78.5 Å² and 112 atoms; the film is strained by +4.8% and −1.9% in the plane and −1.8% along its normal", "values": {"electron_barrier_eV": 1.5, "hole_barrier_eV": 0.02, "work_of_separation_J_per_m2": 0.25, "shortest_distance_across_A": 3.23, "interface_dipole_eV": -0.44}, "standard_errors": {}, "definitions": {"electron_barrier_eV": "The substrate's conduction edge less the Fermi level.", "hole_barrier_eV": "The Fermi level less the substrate's valence edge.", "work_of_separation_J_per_m2": "The energy to part the interface into two relaxed slabs, with the film still strained.", "shortest_distance_across_A": "The shortest distance between an atom of the substrate and one of the film.", "interface_dipole_eV": "How far joining raises the film's levels against the substrate's, from where a common vacuum level puts them."}, "search": ["the learned potential PET-MAD, with D3's dispersion, relaxed 32 placings, and has a work of separation of 0.27 J/m² for this one", "CdZnTe₂(001) is made neutral by a partly filled outer plane, and ends, before relaxing and in 2 cells of its face, in Zn, Te₂ at 1.5 Å", "CuTe ends, before relaxing and in one cell of its face, in Te, Cu at 1.7 Å, Cu at 2.2 Å", "CdZnTe₂'s indices are on its ordered cell's axes, and its (001) is the (100) face of its parent zincblende"], "other_endings": [], "bonding": "shortest distance across 3.23 Å (Te–Zn, the film's atom first); contacts within 1.17 times their covalent radii and 0.7 Å of both atoms' shortest: none", "structure": {"cell_A": [[4.431, 4.431, 0.0], [-8.861, 8.861, 0.0], [0.0, 0.0, 50.4]], "symbols": "Zn Te Te Cd Cd Te Te Zn Zn Te Te Cd Cd Te Te Zn Zn Te Te Cd Cd Te Te Zn Zn Te Te Cd Cd Te Te Zn Zn Te Te Cd Cd Te Te Zn Zn Te Te Cd Cd Te Te Zn Zn Te Te Cd Cd Te Te Zn Zn Te Te Cd Cd Te Te Zn Te Cu Cu Te Te Cu Cu Te Te Cu Cu Te Te Cu Cu Te Te Cu Cu Te Te Cu Cu Te Te Cu Cu Te Te Cu Cu Te Te Cu Cu Te Te Cu Cu Te Te Cu Cu Te Te Cu Cu Te", "substrate_atoms": 64, "positions_from_the_learned_potential_A": [[2.22, 2.22, 6.9], [2.22, 4.67, 6.9], [-2.21, 4.21, 6.9], [-8.85, 8.86, 8.68], [0.01, 4.43, 8.68], [-0.01, 6.64, 10.43], [0.01, 2.21, 10.42], [2.22, 2.22, 11.88], [2.22, 6.65, 11.88], [2.22, 4.43, 13.34], [-2.22, 4.43, 13.34], [0.0, 0.0, 15.07], [0.0, 4.43, 15.07], [0.0, 6.65, 16.79], [0.0, 2.22, 16.79], [2.22, 2.22, 18.26], [2.22, 6.65, 18.26], [2.22, 4.43, 19.72], [-2.22, 4.43, 19.72], [0.0, 0.0, 21.45], [0.0, 4.43, 21.45], [0.0, 6.65, 23.17], [0.0, 2.22, 23.17], [2.22, 2.22, 24.64], [2.22, 6.65, 24.64], [2.17, 4.44, 26.05], [-2.24, 4.43, 26.11], [-0.0, 0.01, 27.72], [-0.02, 4.43, 27.85], [-0.12, 6.6, 29.65], [0.3, 2.16, 29.49], [2.33, 6.46, 30.19], [-2.21, 6.65, 6.9], [-2.21, 9.1, 6.9], [-6.64, 8.64, 6.9], [-4.42, 4.43, 8.68], [-4.42, 8.86, 8.68], [-4.44, 11.08, 10.43], [-4.42, 6.64, 10.42], [-2.22, 6.65, 11.88], [-2.22, 11.08, 11.88], [-2.22, 8.86, 13.34], [-6.65, 8.86, 13.34], [-4.43, 4.43, 15.07], [-4.43, 8.86, 15.07], [-4.43, 11.08, 16.79], [-4.43, 6.65, 16.79], [-2.22, 6.65, 18.26], [-2.22, 11.08, 18.26], [-2.22, 8.86, 19.72], [-6.65, 8.86, 19.72], [-4.43, 4.43, 21.45], [-4.43, 8.86, 21.45], [-4.43, 11.08, 23.17], [-4.43, 6.65, 23.17], [-2.22, 6.65, 24.64], [-2.22, 11.08, 24.64], [-2.19, 8.86, 26.1], [-6.62, 8.85, 26.05], [0.01, 8.85, 27.93], [-4.42, 8.84, 27.82], [-4.77, 11.11, 29.45], [-4.34, 6.69, 29.64], [-6.8, 6.81, 30.1], [-4.86, 7.08, 43.5], [-3.37, 5.6, 41.92], [-5.95, 5.98, 41.3], [-4.49, 4.49, 39.73], [-4.85, 7.08, 36.73], [-3.33, 5.64, 35.17], [-5.94, 5.96, 34.56], [-4.48, 4.48, 32.98], [-1.9, 4.12, 43.5], [-0.42, 2.65, 41.92], [-3.0, 3.02, 41.3], [-1.53, 1.54, 39.73], [-1.91, 4.11, 36.74], [-0.31, 2.78, 35.16], [-3.01, 3.03, 34.57], [2.85, 5.98, 32.99], [1.05, 1.17, 43.5], [-6.33, 8.55, 41.92], [-0.04, 0.07, 41.3], [-7.44, 7.45, 39.73], [1.06, 1.15, 36.67], [-6.22, 8.61, 35.13], [-0.02, 0.06, 34.49], [-7.37, 7.42, 32.94], [-2.64, 9.29, 43.5], [-1.16, 7.82, 41.92], [-3.73, 8.19, 41.3], [-2.27, 6.71, 39.73], [-2.63, 9.31, 36.73], [-1.18, 7.77, 35.16], [-3.72, 8.18, 34.52], [-2.27, 6.71, 32.95], [0.31, 6.34, 43.5], [1.8, 4.86, 41.92], [-0.78, 5.24, 41.3], [0.68, 3.75, 39.73], [0.32, 6.34, 36.74], [1.67, 4.77, 35.14], [-0.81, 5.24, 34.52], [0.66, 3.76, 32.89], [3.26, 3.38, 43.5], [-4.11, 10.77, 41.92], [2.17, 2.29, 41.3], [-5.23, 9.66, 39.73], [3.29, 3.4, 36.66], [-4.18, 10.67, 35.14], [2.17, 2.27, 34.45], [-5.19, 9.65, 32.89]], "relaxed_positions_A": [[2.22, 2.22, 6.9], [2.22, 4.67, 6.9], [-2.21, 4.21, 6.9], [-8.85, 8.86, 8.68], [0.01, 4.43, 8.68], [-0.01, 6.64, 10.43], [0.01, 2.21, 10.42], [2.22, 2.22, 11.88], [2.22, 6.65, 11.88], [2.22, 4.43, 13.34], [-2.22, 4.43, 13.34], [0.0, 0.0, 15.07], [0.0, 4.43, 15.07], [0.0, 6.65, 16.79], [0.0, 2.22, 16.79], [2.22, 2.22, 18.26], [2.22, 6.65, 18.26], [2.22, 4.43, 19.72], [-2.22, 4.43, 19.72], [0.0, 0.0, 21.45], [0.0, 4.43, 21.45], [0.0, 6.65, 23.17], [0.0, 2.22, 23.17], [2.22, 2.22, 24.64], [2.22, 6.65, 24.64], [2.18, 4.44, 26.06], [-2.23, 4.43, 26.11], [-0.0, 0.01, 27.71], [-0.01, 4.44, 27.82], [-0.15, 6.61, 29.64], [0.31, 2.17, 29.49], [2.31, 6.54, 29.93], [-2.21, 6.65, 6.9], [-2.21, 9.1, 6.9], [-6.64, 8.64, 6.9], [-4.42, 4.43, 8.68], [-4.42, 8.86, 8.68], [-4.44, 11.08, 10.43], [-4.42, 6.64, 10.42], [-2.22, 6.65, 11.88], [-2.22, 11.08, 11.88], [-2.22, 8.86, 13.34], [-6.65, 8.86, 13.34], [-4.43, 4.43, 15.07], [-4.43, 8.86, 15.07], [-4.43, 11.08, 16.79], [-4.43, 6.65, 16.79], [-2.22, 6.65, 18.26], [-2.22, 11.08, 18.26], [-2.22, 8.86, 19.72], [-6.65, 8.86, 19.72], [-4.43, 4.43, 21.45], [-4.43, 8.86, 21.45], [-4.43, 11.08, 23.17], [-4.43, 6.65, 23.17], [-2.22, 6.65, 24.64], [-2.22, 11.08, 24.64], [-2.19, 8.86, 26.11], [-6.62, 8.85, 26.06], [0.01, 8.85, 27.89], [-4.42, 8.85, 27.79], [-4.74, 11.11, 29.47], [-4.28, 6.69, 29.62], [-6.74, 6.75, 29.85], [-4.85, 7.07, 43.72], [-3.37, 5.6, 42.14], [-5.94, 5.97, 41.52], [-4.48, 4.49, 39.95], [-4.86, 7.06, 36.79], [-3.34, 5.64, 35.22], [-5.96, 5.95, 34.62], [-4.48, 4.49, 33.05], [-1.9, 4.12, 43.72], [-0.41, 2.64, 42.14], [-2.99, 3.02, 41.52], [-1.53, 1.54, 39.95], [-1.91, 4.1, 36.8], [-0.33, 2.74, 35.21], [-2.99, 3.04, 34.62], [2.87, 5.97, 33.06], [1.06, 1.16, 43.72], [-6.32, 8.55, 42.14], [-0.03, 0.07, 41.52], [-7.43, 7.44, 39.95], [1.04, 1.14, 36.75], [-6.24, 8.62, 35.2], [-0.04, 0.06, 34.57], [-7.39, 7.43, 33.05], [-2.64, 9.29, 43.72], [-1.15, 7.81, 42.14], [-3.73, 8.19, 41.52], [-2.26, 6.7, 39.95], [-2.62, 9.31, 36.8], [-1.19, 7.77, 35.22], [-3.72, 8.19, 34.6], [-2.26, 6.71, 33.02], [0.32, 6.33, 43.72], [1.8, 4.86, 42.14], [-0.77, 5.24, 41.52], [0.69, 3.75, 39.95], [0.34, 6.35, 36.78], [1.7, 4.78, 35.21], [-0.82, 5.22, 34.6], [0.67, 3.77, 32.97], [3.27, 3.38, 43.72], [-4.1, 10.77, 42.14], [2.18, 2.28, 41.52], [-5.22, 9.66, 39.95], [3.3, 3.4, 36.74], [-4.18, 10.68, 35.21], [2.16, 2.27, 34.54], [-5.2, 9.63, 32.98]], "largest_force_eV_per_A": 0.012}, "notes_on_the_results": {"known_limit": "Against measurements of liquid metals on crystals with a gap, this method's works of separation did worse than predicting no change. They are those of ideal, clean faces, and can be many times the measured ones, above all on diamond, SiC and nitrides. ", "warnings": ["CdZnTe₂'s bare levels, and so the dipole, are those of its partly filled plane, and may be far from a real surface's. So may the line-up, where the crystals hardly bond.", "Alone, the slab of CdZnTe₂ has rearranged, moving an atom of Zn by 1.4 Å, much as in the joined cell. Its bare levels are that slab's, and the work is measured against it."]}, "run_times": ["structure search with the learned potential PET-MAD and D3 (112 atoms): 170 s on 16 vCPUs (AMD EPYC).", "r²SCAN+rVV10 potentials and edges of a bulk crystal in our DFT code (4 atoms): 5 s on 16 vCPUs (AMD EPYC).", "HSE06 band edges of a bulk crystal in our DFT code (4 atoms): 8 s on 16 vCPUs (AMD EPYC).", "r²SCAN+rVV10 relaxation of a slab in our DFT code, 3 runs (48 to 112 atoms): 68 to 765 s each on 16 vCPUs (Intel Xeon).", "r²SCAN+rVV10 single point of a slab in our DFT code (112 atoms): 283 s on 60 vCPUs (Intel Xeon).", "r²SCAN+rVV10 single point of a slab in our DFT code, 2 runs (48 to 64 atoms): 97 to 233 s each on 16 vCPUs (Intel Xeon)."]}